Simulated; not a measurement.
{"title": "Ordered monolayers of R–COOH (R = 1H,1H,2H,2H-perfluorodecyl) on bare monoclinic ZrO₂(001)", "method": "Plane-wave PAW DFT in VASP 6.6.1, at 0 K with no vibrations. rev-vdW-DF2 relaxed the structures, and r²SCAN+rVV10, optB88-vdW and BEEF-vdW are single points on those. The three vdW-DFs use VASP's recommended PAW datasets at 500 eV, and r²SCAN+rVV10 harder ones at 600 eV. The single points have real-space projectors, a dipole correction and on a metal a finer mesh of k-points than the relaxations. Smearing is Gaussian, of 0.15 eV on a metal and otherwise 0.03, and energies are extrapolated to none. At each density, rigid molecules with extended chains were packed from random starts, the learned potential PET-MAD-S with D3 relaxed and varied the best of those, and DFT relaxed the lowest few. The free molecule is the lowest of up to four conformers, with its chain extended. A second search on the potential began from the lowest arrangements of the heads and their protons that it had found with ethyl tails.", "known_errors": "This kind of calculation missed our marks against measured monolayers, each of which was compared at its measured density, or else at the one with the lowest energy per molecule. For 33 layers the change of work function was off by 0.5 to 0.6 eV (69 to 87%, by the functional), mostly too negative, which is about as poor as guessing one value. Only 8 of those were measured from a clean face, and there rev-vdW-DF2 was off by 0.4 eV (56%). The tilts of 22 were off by 23° (109%), mostly too large. The thicknesses of 13 were off by 18%, and the densities of 18 by 19%, both mostly too small. The energies are unchecked. A second, harder search of 55 random layers found a packing over 0.1 eV lower for 3 of them, by up to 0.3 eV (16%). It moved their changes of work function, which depend strongly on the packing, by about 0.14 eV (12%) on average, and by up to 1.6 eV. Finer k-points moved 16 layers' energies by at most 0.02 eV (0.3% on average). The layer is a perfect crystal with at most three molecules in its cell, on a flat face. So small a cell can space the heads unevenly, which overstates a layer's crowding. A real layer has disordered chains, domains and pinholes, and may rebuild the face, as thiolates do on Cu, Ag and Au by binding adatoms. The search started from the stated form of the head, with acidic protons free to move, so another form may be lower. No barrier to forming the layer, or to its falling apart, was calculated. The energies leave out the entropy that a gas loses on binding, and any solvent, so they don't by themselves say which density forms. ", "face": {"name": "bare monoclinic ZrO₂(001)", "made": "The slab was cut from the bulk crystal, with 4 trilayers, of which the lowest is held. Its back is bare and relaxed. It keeps the lattice constants of r²SCAN+rVV10, and was relaxed again in each layer's own cell.", "reference": "In some cells the clean face takes another form, which in rev-vdW-DF2 lowers its energy by 0.14 eV per nm², and changes its work function by +0.34 eV. The energies and changes of work function all count from that form, whose gain per area and vacuum level are from runs in one such cell."}, "molecule": {"formula": "C₁₁H₅F₁₇O₂", "smiles": "OC(=O)CCC(F)(F)C(F)(F)C(F)(F)C(F)(F)C(F)(F)C(F)(F)C(F)(F)C(F)(F)F", "R": "1H,1H,2H,2H-perfluorodecyl"}, "equation": "R–COOH → RCOO* + H*", "notation": "* marks what is on the face, and a negative energy is downhill from the clean face and the gas. The H* is on one of the face's anions. A tilt is from the face's normal, and the thickness runs from the clean face's highest atom to each molecule's highest, both other than H, and is averaged over the cell's molecules. The change of work function is that of the vacuum level over the face, against that under the slab. It leaves out band bending.", "layers": [{"molecules_per_nm²": 3.73, "area_per_molecule_Å²": 26.8, "molecules_in_the_cell": 1, "k_points": "3×3", "energy_of_the_equation_per_molecule_eV": {"rev-vdW-DF2": -2.86, "r²SCAN+rVV10": -3.25, "optB88-vdW": -3.49, "BEEF-vdW": -2.52}, "energy_per_area_in_rev-vdW-DF2_eV_per_nm²": -10.6, "change_of_work_function_eV": {"rev-vdW-DF2": -0.06, "r²SCAN+rVV10": -0.09, "optB88-vdW": -0.05, "BEEF-vdW": 0.03}, "tilt_of_each_tail_degrees": [19], "thickness_Å": 14.4, "gauche_bonds_within_the_cell's_tails": 0, "each_molecule's_bonds_to_the_face_Å": ["O–Zr 2.27, O–Zr 2.35, O–Zr 2.50"], "packings_relaxed_with_the_potential": 210, "DFT's_other_packings_above_it_eV_per_molecule": [0.1, 0.13, 0.14], "notes_on_the_results": {"doubts": ["One of the face's O has moved by 0.8 Å under the layer, and the values include that change of the face."]}}, {"molecules_per_nm²": 2.48, "area_per_molecule_Å²": 40.2, "molecules_in_the_cell": 2, "k_points": "2×3", "energy_of_the_equation_per_molecule_eV": {"rev-vdW-DF2": -3.05, "r²SCAN+rVV10": -3.43, "optB88-vdW": -3.63, "BEEF-vdW": -2.76}, "energy_per_area_in_rev-vdW-DF2_eV_per_nm²": -7.6, "change_of_work_function_eV": {"rev-vdW-DF2": -0.73, "r²SCAN+rVV10": -0.75, "optB88-vdW": -0.73, "BEEF-vdW": -0.67}, "tilt_of_each_tail_degrees": [49, 54], "thickness_Å": 10.7, "gauche_bonds_within_the_cell's_tails": 0, "each_molecule's_bonds_to_the_face_Å": ["O–Zr 2.14, O–Zr 2.32", "O–Zr 2.12, O–Zr 2.26"], "packings_relaxed_with_the_potential": 416, "DFT's_other_packings_above_it_eV_per_molecule": [0.11, 0.19, 0.27], "notes_on_the_results": {"doubts": ["One of the face's O has moved by 2.2 Å under the layer, and the values include that change of the face."]}}, {"molecules_per_nm²": 1.86, "area_per_molecule_Å²": 53.7, "molecules_in_the_cell": 1, "k_points": "2×3", "energy_of_the_equation_per_molecule_eV": {"rev-vdW-DF2": -3.11, "r²SCAN+rVV10": -3.58, "optB88-vdW": -3.73, "BEEF-vdW": -2.8}, "energy_per_area_in_rev-vdW-DF2_eV_per_nm²": -5.8, "change_of_work_function_eV": {"rev-vdW-DF2": -0.84, "r²SCAN+rVV10": -0.85, "optB88-vdW": -0.84, "BEEF-vdW": -0.8}, "tilt_of_each_tail_degrees": [64], "thickness_Å": 8.6, "gauche_bonds_within_the_cell's_tails": 0, "each_molecule's_bonds_to_the_face_Å": ["O–Zr 2.09, O–Zr 2.36"], "packings_relaxed_with_the_potential": 238, "DFT's_other_packings_above_it_eV_per_molecule": [0.05, 0.4], "notes_on_the_results": {"doubts": ["One of the face's O has moved by 1.9 Å under the layer, and the values include that change of the face."]}}], "between_the_densities": {"molecules_per_nm²_with_the_lowest_energy_per_molecule": {"rev-vdW-DF2": 1.86, "r²SCAN+rVV10": 1.86, "optB88-vdW": 1.86, "BEEF-vdW": 1.86}, "one_density_is_within_0.05_eV_of_the_lowest_in_every_method": true, "energy_of_each_added_molecule_eV": {"from 1.86 to 2.48 per nm²": {"rev-vdW-DF2": -2.9, "r²SCAN+rVV10": -3.0, "optB88-vdW": -3.3, "BEEF-vdW": -2.6}, "from 2.48 to 3.73 per nm²": {"rev-vdW-DF2": -2.5, "r²SCAN+rVV10": -2.9, "optB88-vdW": -3.2, "BEEF-vdW": -2.0}}, "note": "An added molecule's energy is a small difference between two layers, which magnifies their errors several times."}, "structure_of_one_layer": {"molecules_per_nm²": 3.73, "cell_Å": [[5.128, 0.0, 0.0], [0.0, 5.232, 0.0], [0.0, 0.0, 42.0]], "atoms_Å": ["O 4.07 3.73 1.00 held", "O 1.31 1.07 1.24 held", "Zr 2.83 5.00 1.90 held", "Zr 0.12 2.43 2.08 held", "O 1.55 3.73 2.69 held", "O 3.70 1.30 2.99 held", "O 3.97 3.99 3.60", "O 0.92 1.59 4.00", "Zr 2.51 2.83 4.50", "Zr 4.81 0.22 4.84", "O 1.26 4.19 5.34", "O 3.25 1.31 5.78", "O 3.65 3.88 6.21", "O 0.49 0.98 6.71", "Zr 2.12 4.99 7.18", "Zr 4.38 2.39 7.51", "O 0.89 3.57 8.00", "O 2.84 1.31 8.46", "O 3.24 3.98 8.87", "O 0.06 1.57 9.39", "Zr 1.69 2.76 9.85", "Zr 4.03 0.16 10.20", "O 0.53 4.22 10.67", "O 2.21 0.95 10.99", "O 3.20 3.38 11.43", "C 4.00 2.73 12.24", "O 4.47 1.58 12.01", "C 4.36 3.46 13.51", "C 5.16 2.63 14.51", "C 5.55 3.49 15.70", "F 4.45 4.18 16.16", "F 6.48 4.44 15.31", "C 6.16 2.67 16.88", "F 5.29 1.65 17.17", "F 7.33 2.12 16.43", "C 6.43 3.47 18.21", "F 7.34 4.46 17.94", "F 5.26 4.04 18.60", "C 6.98 2.60 19.40", "F 6.04 1.66 19.71", "F 8.12 1.97 18.99", "C 7.30 3.43 20.70", "F 8.39 4.21 20.45", "F 6.24 4.22 21.00", "C 7.61 2.54 21.96", "F 6.47 1.88 22.32", "F 8.57 1.62 21.63", "C 8.12 3.34 23.21", "F 9.35 3.88 22.93", "F 7.25 4.35 23.48", "C 8.29 2.49 24.51", "F 7.10 2.03 24.95", "F 8.81 3.29 25.47", "F 9.12 1.45 24.31", "H 3.42 3.83 13.96", "H 4.92 4.36 13.21", "H 6.07 2.22 14.05", "H 4.56 1.78 14.87", "H 1.51 0.22 10.99"]}, "run_times": ["rev-vdW-DF2 relaxation of a molecule in VASP, with the learned potential PET-MAD-S choosing the steps, 2 runs (35 atoms): 858 to 1,319 s each on 32 vCPUs (AMD EPYC).", "single points of a molecule in VASP, in rev-vdW-DF2, optB88-vdW, BEEF-vdW (35 atoms): 770 s on 32 vCPUs (Intel Xeon).", "single points of a molecule in VASP, in r²SCAN+rVV10 (35 atoms): 726 s on 32 vCPUs (AMD EPYC).", "search over packings with the learned potential PET-MAD-S and D3, 14 runs (35 to 83 atoms): 133 to 802 s each on 16 vCPUs (AMD EPYC, Intel Xeon).", "rev-vdW-DF2 relaxation in VASP, with the learned potential PET-MAD-S choosing the steps, 13 runs (59 to 142 atoms): 289 to 2,791 s each on 32 vCPUs (AMD EPYC, Intel Xeon).", "rev-vdW-DF2 relaxation in VASP, with the learned potential PET-MAD-S choosing the steps, 5 runs (24 to 48 atoms): 339 to 966 s each on 16 vCPUs (AMD EPYC, Intel Xeon).", "single points in VASP, in rev-vdW-DF2, optB88-vdW, BEEF-vdW, 4 runs (59 to 142 atoms): 285 to 2,158 s each on 32 vCPUs (AMD EPYC, Intel Xeon).", "single points in VASP, in r²SCAN+rVV10, 6 runs (24 to 142 atoms): 274 to 2,142 s each on 32 vCPUs (AMD EPYC, Intel Xeon).", "single points in VASP, in rev-vdW-DF2, with spin, 3 runs (59 to 142 atoms): 347 to 2,200 s each on 32 vCPUs (AMD EPYC).", "single points in VASP, in rev-vdW-DF2, optB88-vdW, BEEF-vdW, 2 runs (24 to 48 atoms): 311 to 590 s each on 16 vCPUs (AMD EPYC).", "search over packings with the learned potential PET-MAD-S and D3, 7 runs (94 to 142 atoms): 687 to 2,002 s each on 32 vCPUs (AMD EPYC, Intel Xeon)."]}